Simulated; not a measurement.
{"formula": "SiSe2", "space_group": "P2_1/c", "property": "effective masses", "method": {"name": "r²SCAN+rVV10 without spin–orbit coupling or phonons, as the bare bands' conductivity masses, averaged over each edge's carriers at 300 K", "program": "The DFT code and BoltzTraP2 26.3.1", "known_error": "In our tests against HSE06 with spin–orbit coupling, r²SCAN's mean masses were 8% off for the electrons of 12 semiconductors and 13% off for the holes of nine, which were mostly too light."}, "notes": ["The layers lie in the ab plane.", "A carrier's mass is the harmonic mean over directions.", "The distance to the next band is the least at one k-point, among the states within 0.1 eV of the edge.", "Spin–orbit coupling splits a degenerate valence top, and can make the holes' density-of-states mass lighter.", "Coordinates of k are in the reciprocal axes of the conventional cell.", "The remaining notes are on the crystal's structure and ground state.", "A crystal with this formula and space group has been made, but this one began from another, predicted structure, and needn't have the same arrangement of atoms.", "The gap in r²SCAN+rVV10 is typically 20 to 30% too narrow, by our tests."], "values": {"electron_mass_mₑ": 0.64, "electron_masses_by_direction_mₑ": {"along a": 0.27, "along b": 1.2, "along c": 6.9}, "electron_mass_within_layers_mₑ": 0.44, "electron_density_of_states_mass_mₑ": 1.1, "effective_density_of_conduction_states_at_300_K_per_cm3": 3e+19, "conduction_bottom_at": "Γ", "distance_to_the_next_conduction_band_eV": 0.0, "hole_mass_mₑ": 2.2, "hole_masses_by_direction_mₑ": {"along a": 1.3, "along b": 1.7, "along c": 20}, "hole_mass_within_layers_mₑ": 1.5, "hole_density_of_states_mass_mₑ": 4.0, "effective_density_of_valence_states_at_300_K_per_cm3": 2e+20, "valence_top_at": "zone-boundary point k = (0, 0, 0.5)", "distance_to_the_next_valence_band_eV": 0.0}, "structure": {"cell": {"a": 6.877, "b": 16.45, "c": 11.982, "beta": 90.69}, "sites": [["Si", "4e", 0.1616, 0.1543, 0.2789], ["Si", "4e", 0.1658, 0.5034, 0.2927], ["Si", "4e", 0.3355, 0.1507, 0.7227], ["Si", "4e", 0.336, 0.693, 0.2247], ["Se", "4e", 0.0888, 0.6707, 0.0996], ["Se", "4e", 0.1617, 0.0274, 0.2011], ["Se", "4e", 0.161, 0.2467, 0.1384], ["Se", "4e", 0.2236, 0.1119, 0.8938], ["Se", "4e", 0.281, 0.0347, 0.6219], ["Se", "4e", 0.3324, 0.6092, 0.3757], ["Se", "4e", 0.3379, 0.676, 0.7879], ["Se", "4e", 0.4177, 0.171, 0.3986]], "relaxed_in": "r²SCAN+rVV10", "starting_structure": "a guess, made by putting other elements into another crystal's structure, and relaxing or resizing it with learned potentials"}, "ground_state": {"method": "r²SCAN+rVV10", "program": "dft", "energy_above_hull_meV_per_atom": 0, "magnetic_order": "none"}, "notes_on_the_results": {"notes": ["Two bands meet at the valence top, to within 5 meV."]}, "run_times": {"this_property": ["r²SCAN+rVV10 single point with band energies, 7 runs (48 atoms, 8 k-points): from 18 s (bands at 1 k-point) to 6.0 min (bands at 320 k-points) on 16 vCPUs (AMD EPYC), summing to 24 min.", "BoltzTraP2, band interpolation and Boltzmann transport (48 atoms, 15 bands, 617 irreducible k-points): 11 s on 4 vCPUs (AMD EPYC).", "Together these used 6.3 vCPU-hours."]}}